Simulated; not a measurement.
{"series": "Adsorption of the compounds MMe3 on bare AlN(10-10)", "what_changes": "the central atom M", "about": "These values are gathered from the members' own records, and the series may have further members that aren't given here. A pair of members is compared in the methods that have both. The methods disagree on it if two put it in opposite orders, each by more than any stated margin, and it's otherwise too close to tell if one is within that margin. Signs are counted likewise. A percentage is null where the mean size is within the margin. Agreement between methods doesn't show that they're right.", "quantities": [{"quantity": "adsorption energy, in eV", "methods_and_checks": ["Plane-wave PAW DFT, with one adsorbate in a periodic slab's cell. A learned potential proposed the poses, r²SCAN+rVV10 relaxed the best, and the other functionals took its lowest structure, which they relaxed again on metals and left as it was elsewhere, so another form may be lower in them. Each value is for the lowest structure found in which the adsorbate stays whole, counted from the clean slab and the free adsorbate, and is negative for binding. A member that reacted in every start, or in effect in its lowest structure, is missing. Reactions weren't searched for and no barrier was calculated, so a member with no remark on a lower product may be only metastable too. Members can also differ in their cell, as each one's coverage shows, and unlike surfaces in their slab's thickness and in how fully they're ended."], "members": [{"member": "AlMe3", "note": "1.1 per nm²; Al bonded to the surface's N at 1.89 Å; counted from the monomer, though its vapour can be largely dimers; the search also met a lower product of a reaction, at -3.50 eV in r²SCAN+rVV10; its class is unchecked against measurements", "r²SCAN+rVV10": -3.02, "rev-vdW-DF2": -2.71, "RPBE-D3": -2.7, "HSE06-D3": -3.25, "ωB97M-V": -3.05}, {"member": "GaMe3", "note": "1.1 per nm²; Ga bonded to the surface's N at 1.98 Å, with 1 Ga–C bond much stretched; the search also met a lower product of a reaction, at -2.61 eV in r²SCAN+rVV10; its class is unchecked against measurements; its own record has a doubt", "r²SCAN+rVV10": -2.1, "rev-vdW-DF2": -1.82, "RPBE-D3": -1.78, "HSE06-D3": -2.28, "ωB97M-V": -2.12}, {"member": "InMe3", "note": "1.1 per nm²; In bonded to the surface's Al at 2.65 Å, with 1 In–C bond much stretched; the search also met a lower product of a reaction, at -3.02 eV in r²SCAN+rVV10; its class is unchecked against measurements; its own record has a doubt", "r²SCAN+rVV10": -2.6, "rev-vdW-DF2": -2.19, "RPBE-D3": -2.07, "HSE06-D3": -2.71, "ωB97M-V": -2.53}], "agreement": {"margin": 0.05, "all methods": {"on_each_member's_sign": {"agree": 3, "disagree": 0}, "on_each_pair's_order": {"agree": 3, "disagree": 0}}, "rev-vdW-DF2 against r²SCAN+rVV10": {"on_each_member's_sign": {"agree": 3, "disagree": 0}, "on_each_pair's_order": {"agree": 3, "disagree": 0}, "mean_difference": 0.333, "mean_absolute_difference_as_percent_of_the_mean_size": 13.0, "mean_absolute_difference_in_changes_between_members_as_percent_of_their_mean_size": 14.1}, "RPBE-D3 against r²SCAN+rVV10": {"on_each_member's_sign": {"agree": 3, "disagree": 0}, "on_each_pair's_order": {"agree": 3, "disagree": 0}, "mean_difference": 0.39, "mean_absolute_difference_as_percent_of_the_mean_size": 15.2, "mean_absolute_difference_in_changes_between_members_as_percent_of_their_mean_size": 22.8}, "HSE06-D3 against r²SCAN+rVV10": {"on_each_member's_sign": {"agree": 3, "disagree": 0}, "on_each_pair's_order": {"agree": 3, "disagree": 0}, "mean_difference": -0.173, "mean_absolute_difference_as_percent_of_the_mean_size": 6.7, "mean_absolute_difference_in_changes_between_members_as_percent_of_their_mean_size": 13.0}, "ωB97M-V against r²SCAN+rVV10": {"on_each_member's_sign": {"agree": 3, "disagree": 0}, "on_each_pair's_order": {"agree": 3, "disagree": 0}, "mean_difference": 0.00667, "mean_absolute_difference_as_percent_of_the_mean_size": 1.6, "mean_absolute_difference_in_changes_between_members_as_percent_of_their_mean_size": 10.9}}}]}